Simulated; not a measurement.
{"material": "amorphous Al₅₇Si₂₅Y₁₈ oxide", "family": "silicate, aluminate and oxynitride glasses", "design": {"Al": 57, "Mg": 0, "Sr": 0, "La": 0, "Y": 18, "Sc": 0, "Ta": 0, "Ti": 0, "nitrogen": 0}, "nominal_atomic_percent": {"Al": 21.71, "Si": 9.52, "Y": 6.86, "O": 61.91}, "method": "One small cell of this glass, which a learned potential quenched from the melt. r²SCAN in the DFT code relaxed the atoms without spin, in a cell whose volume the potential had set, and HSE06 was run on the result. A gap lies between a cell's highest filled and lowest empty levels at Γ, so tail and defect states count. The formation energy is from the elements' crystals and O₂ and N₂ molecules, with no correction. The quench is many orders of magnitude faster than any real melt's, and the glass has no hydrogen or pores, so a deposited film may be denser or lighter. This composition may crystallise or unmix when it is really melted.", "check_against_measurements": "None of these values has been checked against measurements.", "atoms_in_the_cell": {"Al": 17, "O": 49, "Si": 8, "Y": 5}, "shows_crystalline_order": false, "formation_energy_ev_per_atom": -3.18, "r2scan_gap_ev": 4.203, "hse06_gap_ev": 5.29, "relaxation": {"converged": true, "steps": 5, "energy_change_ev": -0.065, "largest_force_left_ev_per_angstrom": 0.047}, "structure_from_the_learned_potential": {"cubic_cell_side_angstrom": 9.996, "positions_angstrom": {"Al": [[4.833, 5.726, 4.916], [0.965, 8.59, 4.942], [7.275, 3.952, 9.965], [0.877, 8.018, 9.168], [2.877, 7.934, 2.25], [7.4, 4.725, 6.741], [1.916, 5.148, 8.191], [4.947, 2.606, 4.498], [1.637, 5.058, 1.469], [6.998, 7.663, 3.507], [4.796, 7.751, 9.491], [2.606, 3.012, 6.56], [8.721, 5.464, 1.814], [0.713, 1.414, 3.971], [7.622, 2.525, 2.814], [5.022, 4.932, 8.041], [7.909, 7.034, 9.007]], "O": [[3.761, 8.661, 3.572], [5.764, 6.437, 3.519], [8.123, 5.646, 0.123], [7.628, 4.057, 1.903], [2.714, 3.642, 1.719], [9.142, 8.271, 8.9], [8.53, 7.159, 2.538], [1.698, 1.229, 2.573], [8.185, 2.501, 9.371], [6.571, 8.112, 9.475], [2.276, 8.853, 6.059], [1.476, 1.959, 0.104], [6.38, 9.284, 3.266], [4.19, 8.363, 7.868], [3.782, 8.24, 0.794], [8.233, 5.387, 5.158], [6.768, 1.462, 1.587], [4.424, 1.228, 3.57], [1.116, 8.267, 3.145], [1.624, 9.549, 8.992], [8.562, 3.349, 6.718], [3.901, 1.451, 1.035], [0.229, 4.976, 2.548], [4.289, 2.48, 6.105], [8.079, 6.404, 7.331], [3.437, 4.261, 7.861], [5.729, 5.232, 6.35], [3.591, 6.581, 5.854], [9.946, 0.025, 4.799], [7.716, 8.013, 5.123], [9.036, 9.534, 1.634], [9.196, 2.328, 3.637], [2.824, 6.163, 2.211], [1.285, 5.106, 9.776], [4.524, 4.241, 3.96], [1.567, 2.49, 5.092], [1.94, 6.991, 7.991], [2.594, 1.614, 7.727], [0.156, 7.152, 5.587], [5.424, 9.805, 5.513], [7.589, 0.93, 7.278], [0.018, 1.417, 7.977], [4.839, 5.981, 9.458], [1.281, 4.34, 6.756], [5.556, 3.425, 0.495], [6.709, 2.349, 4.315], [5.699, 0.915, 9.312], [6.65, 4.296, 8.33], [0.708, 7.504, 0.872]], "Si": [[3.032, 7.696, 6.879], [9.84, 8.226, 2.05], [8.604, 6.852, 5.819], [4.89, 9.731, 3.93], [1.424, 1.107, 8.729], [5.42, 1.787, 0.664], [8.571, 2.137, 7.809], [2.437, 2.049, 1.423]], "Y": [[4.65, 5.058, 1.865], [7.79, 0.035, 9.857], [0.119, 4.165, 4.883], [4.625, 0.638, 7.366], [7.681, 0.399, 5.131]]}}, "structure_relaxed_by_dft": {"cubic_cell_side_angstrom": 9.996, "positions_angstrom": {"Al": [[4.843, 5.717, 4.91], [0.964, 8.586, 4.945], [7.278, 3.943, 9.969], [0.888, 8.002, 9.173], [2.896, 7.944, 2.244], [7.401, 4.715, 6.745], [1.925, 5.128, 8.212], [4.923, 2.6, 4.486], [1.615, 5.082, 1.465], [6.989, 7.673, 3.497], [4.8, 7.763, 9.491], [2.603, 3.004, 6.568], [8.719, 5.474, 1.809], [0.714, 1.411, 3.959], [7.616, 2.538, 2.827], [5.024, 4.916, 8.053], [7.909, 7.05, 9.006]], "O": [[3.768, 8.651, 3.58], [5.766, 6.434, 3.508], [8.109, 5.654, 0.122], [7.635, 4.062, 1.907], [2.702, 3.657, 1.708], [9.153, 8.267, 8.906], [8.521, 7.174, 2.521], [1.689, 1.243, 2.551], [8.199, 2.499, 9.379], [6.581, 8.131, 9.482], [2.276, 8.842, 6.066], [1.485, 1.983, 0.083], [6.372, 9.292, 3.272], [4.188, 8.354, 7.859], [3.813, 8.258, 0.805], [8.229, 5.374, 5.168], [6.773, 1.474, 1.587], [4.412, 1.229, 3.554], [1.114, 8.268, 3.146], [1.616, 9.546, 9.033], [8.591, 3.36, 6.736], [3.898, 1.458, 1.016], [0.221, 4.988, 2.557], [4.278, 2.46, 6.097], [8.066, 6.404, 7.333], [3.441, 4.238, 7.887], [5.729, 5.204, 6.344], [3.594, 6.567, 5.85], [9.958, 0.024, 4.802], [7.696, 8.002, 5.12], [9.08, 9.547, 1.623], [9.181, 2.314, 3.659], [2.822, 6.173, 2.208], [1.249, 5.086, 9.774], [4.509, 4.239, 3.953], [1.557, 2.493, 5.083], [1.95, 6.973, 7.994], [2.579, 1.59, 7.711], [0.137, 7.15, 5.585], [5.426, 9.841, 5.507], [7.59, 0.958, 7.273], [0.009, 1.39, 7.983], [4.846, 5.996, 9.454], [1.296, 4.343, 6.761], [5.557, 3.426, 0.494], [6.689, 2.354, 4.321], [5.72, 0.913, 9.318], [6.656, 4.279, 8.33], [0.723, 7.488, 0.877]], "Si": [[3.034, 7.679, 6.878], [9.855, 8.227, 2.036], [8.586, 6.841, 5.813], [4.887, 9.74, 3.93], [1.421, 1.096, 8.732], [5.426, 1.791, 0.657], [8.581, 2.143, 7.821], [2.438, 2.065, 1.405]], "Y": [[4.625, 5.046, 1.845], [7.813, 0.039, 9.869], [0.144, 4.165, 4.905], [4.613, 0.636, 7.365], [7.679, 0.428, 5.131]]}}, "run_times": ["a learned potential's quench at 7 K/ps in LAMMPS, 4 melts to a run, 4 runs (399 atoms): 4,275 to 4,366 s each on 4 vCPUs (AMD EPYC).", "a learned potential's quench of 6 small cells in LAMMPS (79 atoms): 254 s on 4 vCPUs (AMD EPYC).", "r²SCAN relaxation, 6 runs (79 to 81 atoms): 23 to 87 s each on 16 vCPUs (Intel Xeon).", "r²SCAN single point, 6 runs (79 to 81 atoms): 6 to 14 s each on 16 vCPUs (AMD EPYC, Intel Xeon).", "HSE06 single point, 6 runs (79 to 81 atoms): 16 to 29 s each on 16 vCPUs (AMD EPYC, Intel Xeon)."]}